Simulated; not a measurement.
{"material": "Ia-3d Y₃Al₅O₁₂(110) on Fm-3m PbS(110)", "family": "junctions of semiconductors and insulators", "design": {"substrate": "PbS", "film": "Y3Al5O12", "fit": 1}, "method": "One abrupt interface between two stoichiometric slabs in vacuum, at 0 K, with the film strained to the substrate. Indices are on the axes of each space group's standard setting. Each crystal was relaxed beforehand in r²SCAN+rVV10 in VASP. The learned potential PET-MAD ranked its faces and endings, and with D3 chose the arrangement, and but for magnetic metals and some other magnets set the film's thinning and inner displacements and each slab's far face, which DFT holds as they are. r²SCAN+rVV10 in our DFT code (PAW, 480 eV, dipole correction) relaxed up to 6 Å on each side of the interface, and the same atoms of each slab alone, for up to three pairs of endings. The values are those of the pair with the highest work of separation less the cost of its two cuts, which is the potential's less what the bare slabs gain in DFT. That pair's bare film is then compared, by its shape, with a table, made once beforehand, of the substrates that this library's calculations relaxed for the same cut of its face. Here the most like of them lies clearly above the lowest in a cell that tiles this one, of those with no more paired anions. So the film is also started from that lowest slab, strained to fit, and relaxed and run in the same way as the search's. It ends 0.27 J/m² lower, so the work of separation, the film's bare levels and the dipole are that film's. The field that carries the film's band edges to the interface in the joined cell is still fitted with the search's own film. Band edges are those of the unstrained bulk crystals in HSE06, plus any spin–orbit shift, lined up by the atoms' potentials in each slab's middle, and followed to the interface along any field there. The spin–orbit shifts of PbS are HSE06's own, on that build. They're how far the whole zone's edges move, against the mean potential, when the coupling is turned on. The spin–orbit shifts of Y₃Al₅O₁₂ are from r²SCAN in VASP.", "check_against_measurements": {"summary": "The valence offsets were compared with published measurements on 103 pairs, whatever face was measured, and the conduction offsets on 40, many of them derived from measured gaps. They were 0.91 and 0.93 eV off (root mean square). Half of the valence offsets were within 0.38 eV, but 19 missed by over 1 eV, and the worst by 3.9 eV. Sorted afterwards, those with a face that is said to be made neutral by a partly filled plane, or with a warning of a field, did no better than predicting no change, and those with a gap of over 6 eV were about 1.2 eV off. The work and the dipole are unchecked. About a fifth of the library was added after this comparison: most of its magnets, ordered alloys and semimetals, every crystal of over 24 atoms, and those with Pr, Nd or a noble gas.", "properties": {"valence offset": {"bar": "missed, with a mean error in a change of 0.92 eV, against a bar of 0.35 and 1.76 for predicting no change", "least_change_taken_as_resolved": "0.95 eV"}, "conduction offset": {"bar": "missed, with a mean error in a change of 0.70 eV, against a bar of 0.35 and 1.42 for predicting no change", "least_change_taken_as_resolved": "0.95 eV"}}}, "known_limit": "Our DFT code often warns that a k-mesh, which is shifted off Γ, lacks the crystal's symmetry. For 107 bulk crystals with that warning, the HSE06 gaps were within 0.1 eV of VASP's. Its effect on the slabs is untested.", "warnings": ["Only those faces of Y₃Al₅O₁₂ that have small cells were tried, so it may have one of lower energy.", "Nothing tests how far the two crystals would react in time, or whether this interface could be grown. Other faces, endings or oxygen contents can give very different values."], "caution": "Some of these results are doubtful; see the notes after them.", "substrate": {"formula": "PbS", "space_group": "Fm-3m", "lattice_lengths_A": [5.944, 5.944, 5.944], "face": "(110)", "cells_in_the_ending": 1, "outer_planes_before_relaxing": "PbS, PbS at 2.1 Å", "on_the_relaxed_bare_face": "each element's outermost atom lies at a depth of 0.0 Å for Pb and 0.1 Å for S", "hse06_gap_eV": 0.3, "r2scan_rvv10_gap_without_spin_orbit_coupling_eV": 0.59, "spin_orbit_coupling_included": true, "bare_ionisation_energy_eV": 4.55, "bare_electron_affinity_eV": 4.25}, "film": {"formula": "Y3Al5O12", "space_group": "Ia-3d", "lattice_lengths_A": [11.98, 11.98, 11.98], "face": "(110)", "cells_in_the_ending": 1, "outer_planes_before_relaxing": "O, YAl at 0.4 Å, O₃ at 1.0 Å, Y₂Al₂O₄ at 1.6 Å (the cut goes through a plane of O₄, and leaves it partly filled, with O)", "on_the_relaxed_bare_face": "each element's outermost atom lies at a depth of 0.0 Å for O, 0.6 Å for Y and 0.7 Å for Al", "note": "The lattice lengths are the unstrained crystal's, and the bare levels the strained film's.", "hse06_gap_eV": 6.25, "r2scan_rvv10_gap_without_spin_orbit_coupling_eV": 5.06, "spin_orbit_coupling_included": true, "bare_ionisation_energy_eV": 7.41, "bare_electron_affinity_eV": 1.16}, "fit": "1 cell of Y₃Al₅O₁₂(110) on 4 of PbS(110), with [1-11] along [1-1-1], in 99.9 Å² and 288 atoms; the film is strained by −0.8% and −0.8% in the plane and +0.6% along its normal", "values": {"valence_offset_eV": -3.09, "conduction_offset_eV": 2.85, "work_of_separation_J_per_m2": null, "shortest_distance_across_A": 2.18, "interface_dipole_eV": -0.23, "alignment": "straddling (type I), with the lower conduction edge in PbS and the higher valence edge in PbS"}, "standard_errors": {}, "definitions": {"valence_offset_eV": "The film's valence edge less the substrate's.", "conduction_offset_eV": "The film's conduction edge less the substrate's.", "work_of_separation_J_per_m2": "The energy to part the interface into two relaxed slabs, with the film still strained.", "shortest_distance_across_A": "The shortest distance between an atom of the substrate and one of the film.", "interface_dipole_eV": "How far joining raises the film's levels against the substrate's, from where a common vacuum level puts them."}, "search": ["PbS ends, before relaxing and in one cell of its face, in PbS, PbS at 2.1 Å", "Y₃Al₅O₁₂ ends, before relaxing and in one cell of its face, in O, YAl at 0.4 Å, O₃ at 1.0 Å, Y₂Al₂O₄ at 1.6 Å (the cut goes through a plane of O₄, and leaves it partly filled, with O)"], "other_endings": [], "bonding": "shortest distance across 2.18 Å (O–Pb, the film's atom first); contacts within 1.17 times their covalent radii and 0.7 Å of both atoms' shortest: O–Pb 4.0 per nm² at 2.18–2.38 Å, Al–S 3.0 per nm² at 2.30–2.32 Å, Y–S 2.0 per nm² at 2.77–2.84 Å", "structure": {"cell_A": [[8.407, 5.944, 0.0], [-8.407, 5.944, 0.0], [0.0, 0.0, 57.6]], "symbols": "Pb S Pb S Pb S Pb S Pb S Pb S Pb S Pb S Pb S Pb S Pb S Pb S Pb S Pb S Pb S Pb S Pb S Pb S Pb S Pb S Pb S Pb S Pb S Pb S Pb S Pb S Pb S Pb S Pb S Pb S Pb S Pb S Pb S Pb S Pb S Pb S Pb S Pb S Pb S Pb S Pb S Pb S Pb S Pb S O Y Al O O O Y Y Al Al O O O O O O O O Al Al Al Al O O O O O O O O Y Y Al Al O O O O Y Y Al Al O O O O Y Y Al Al O O O O O O O O Al Al Al Al O O O O O O O O Y Y Al Al O O O O Y Y Al Al O O O O Y Y Al Al O O O O O O O O Al Al Al Al O O O O O O O O Y Y Al Al O O O O Y Y Al Al O O O O Y Y Al Al O O O O O O O O Al Al Al Al O O O O O O O O Y Y Al Al O O O O Y Y Al Al O O O O Y Y Al Al O O O O O O O O Al Al Al Al O O O O O O O O Y Y Al Al O O O Y Al O", "substrate_atoms": 88, "positions_from_the_learned_potential_A": [[-4.2, 6.17, 6.71], [-4.21, 8.83, 6.78], [-2.1, 8.96, 8.63], [-2.1, 5.98, 8.56], [-4.2, 6.03, 10.93], [-4.2, 8.81, 10.96], [-2.1, 8.92, 12.95], [-2.1, 5.94, 12.95], [-4.2, 5.94, 15.05], [4.2, 2.97, 15.05], [-2.1, 8.92, 17.16], [-2.1, 5.94, 17.16], [-4.2, 5.94, 19.26], [4.2, 2.97, 19.26], [-2.1, 8.92, 21.36], [-2.1, 5.94, 21.36], [-4.15, 5.99, 23.57], [4.17, 3.01, 23.38], [-2.39, 8.3, 26.87], [-2.04, 5.99, 25.61], [-5.26, 4.64, 29.42], [-3.52, 7.07, 28.92], [0.0, 0.22, 6.71], [-0.0, 2.88, 6.78], [2.1, 3.02, 8.63], [-6.3, 5.98, 8.56], [-0.0, 0.08, 10.93], [0.0, 2.87, 10.96], [2.1, 2.97, 12.95], [-6.3, 5.94, 12.95], [0.0, 0.0, 15.05], [0.0, 2.97, 15.05], [2.1, 2.97, 17.16], [-6.3, 5.94, 17.16], [0.0, 0.0, 19.26], [0.0, 2.97, 19.26], [2.1, 2.97, 21.36], [-6.3, 5.94, 21.36], [0.1, 11.81, 23.6], [-0.04, 2.97, 23.64], [2.12, 2.9, 25.35], [-6.18, 6.06, 25.43], [-7.81, 6.09, 27.98], [1.04, 2.91, 28.16], [0.0, 6.17, 6.71], [-0.0, 8.83, 6.78], [2.1, 8.96, 8.63], [2.1, 5.98, 8.56], [-0.0, 6.03, 10.93], [0.0, 8.81, 10.96], [2.1, 8.92, 12.95], [2.1, 5.94, 12.95], [0.0, 5.94, 15.05], [0.0, 8.92, 15.05], [2.1, 8.92, 17.16], [2.1, 5.94, 17.16], [0.0, 5.94, 19.26], [0.0, 8.92, 19.26], [2.1, 8.92, 21.36], [2.1, 5.94, 21.36], [-0.13, 6.07, 23.55], [0.03, 8.93, 23.35], [1.99, 8.83, 25.6], [1.84, 6.02, 25.52], [0.13, 5.76, 27.96], [0.02, 8.55, 28.15], [4.2, 6.17, 6.71], [4.2, 8.83, 6.78], [-2.1, 3.02, 8.63], [6.31, 5.98, 8.56], [4.2, 6.03, 10.93], [4.21, 8.81, 10.96], [-2.1, 2.97, 12.95], [6.3, 5.94, 12.95], [4.2, 5.94, 15.05], [-4.2, 2.97, 15.05], [-2.1, 2.97, 17.16], [6.3, 5.94, 17.16], [4.2, 5.94, 19.26], [-4.2, 2.97, 19.26], [-2.1, 2.97, 21.36], [6.3, 5.94, 21.36], [4.13, 5.89, 23.24], [4.28, 8.86, 23.73], [-2.12, 3.0, 25.69], [6.95, 6.19, 26.14], [4.44, 5.59, 26.8], [3.91, 8.12, 27.51], [-0.24, 9.22, 50.89], [-1.58, 1.28, 50.54], [-1.5, 10.03, 50.13], [5.41, 4.8, 50.8], [-6.62, 5.22, 50.12], [-4.47, 3.5, 50.19], [1.71, 8.91, 50.01], [-4.59, 5.65, 49.71], [1.98, 2.67, 49.49], [4.06, 5.49, 49.81], [2.38, 5.94, 49.89], [-4.83, 8.18, 49.81], [-1.79, 2.99, 49.43], [7.48, 5.6, 49.37], [0.59, 1.67, 49.56], [5.0, 6.95, 49.34], [-2.88, 6.92, 48.81], [0.45, 7.43, 48.79], [1.08, 5.79, 48.59], [-3.55, 2.82, 48.74], [-7.6, 5.77, 48.69], [-3.54, 8.58, 48.56], [4.3, 4.46, 48.34], [1.5, 3.94, 48.44], [0.94, 9.96, 47.98], [-3.62, 4.55, 47.92], [3.28, 8.34, 47.8], [-5.94, 6.23, 47.83], [-0.67, 5.18, 47.72], [-1.81, 9.28, 48.32], [-0.37, 2.84, 47.68], [5.98, 5.87, 47.54], [-0.19, 8.63, 47.75], [-2.36, 5.74, 47.65], [-0.19, 0.49, 47.11], [-2.48, 2.14, 47.08], [-4.18, 8.32, 46.87], [1.69, 6.05, 46.88], [-5.55, 4.24, 46.57], [2.92, 4.25, 46.44], [-5.52, 7.23, 46.47], [2.93, 7.24, 46.51], [1.63, 2.42, 46.06], [4.19, 6.11, 46.04], [-2.4, 6.32, 45.94], [-0.27, 8.16, 46.02], [-2.35, 8.65, 45.42], [-0.26, 5.72, 45.5], [-2.37, 2.77, 45.46], [-0.25, 11.69, 45.49], [6.52, 5.06, 45.46], [-0.72, 3.39, 45.43], [2.47, 8.33, 45.22], [-5.11, 6.11, 45.22], [-3.6, 3.97, 45.09], [0.96, 10.47, 45.09], [1.47, 4.53, 44.56], [4.3, 3.96, 44.56], [4.99, 5.73, 44.39], [0.78, 8.7, 44.39], [0.78, 2.76, 44.39], [-3.42, 5.73, 44.39], [0.09, 0.99, 44.22], [5.68, 7.5, 44.23], [-3.24, 7.5, 43.69], [0.61, 6.94, 43.7], [-0.9, 9.08, 43.56], [-1.73, 5.36, 43.56], [3.48, 6.34, 43.38], [2.29, 2.15, 43.38], [3.94, 8.7, 43.32], [-6.58, 5.73, 43.32], [-4.47, 8.71, 43.32], [1.83, 5.73, 43.32], [-4.41, 5.13, 42.86], [1.78, 9.3, 42.86], [-0.04, 3.12, 42.69], [5.81, 5.37, 42.7], [-1.32, 7.22, 42.26], [-1.32, 1.27, 42.26], [-1.32, 4.25, 42.26], [-1.32, 10.19, 42.26], [-2.6, 3.12, 41.82], [-0.04, 11.31, 41.82], [1.78, 5.13, 41.66], [3.99, 3.36, 41.66], [1.83, 2.76, 41.2], [3.94, 5.73, 41.2], [1.83, 8.7, 41.2], [-4.47, 5.73, 41.2], [-6.12, 6.34, 41.14], [3.48, 8.09, 41.14], [-1.73, 9.07, 40.96], [-0.9, 5.36, 40.96], [0.6, 7.5, 40.82], [-3.24, 6.93, 40.83], [5.68, 6.93, 40.3], [0.09, 1.56, 40.3], [-7.62, 5.73, 40.13], [-3.42, 8.7, 40.13], [0.78, 5.73, 40.13], [-3.42, 2.76, 40.13], [-4.11, 4.53, 39.96], [1.48, 9.9, 39.96], [0.96, 3.96, 39.43], [4.81, 4.53, 39.43], [3.3, 2.39, 39.3], [2.47, 6.1, 39.3], [-0.72, 11.07, 39.12], [-1.91, 3.36, 39.12], [-0.26, 8.7, 39.06], [-2.37, 5.73, 39.06], [-0.26, 2.76, 39.06], [6.04, 5.73, 39.06], [-0.21, 6.33, 38.6], [-2.43, 8.1, 38.6], [4.16, 8.34, 38.43], [-6.8, 6.09, 38.43], [2.89, 4.24, 38.0], [-5.52, 4.24, 38.0], [2.88, 7.22, 38.0], [-5.52, 7.22, 38.0], [1.6, 8.34, 37.56], [-4.24, 6.09, 37.56], [5.98, 6.33, 37.4], [-0.21, 2.16, 37.4], [-2.37, 2.76, 36.93], [-0.27, 11.67, 36.93], [-2.37, 8.7, 36.94], [-0.26, 5.73, 36.94], [-1.91, 5.12, 36.88], [-0.73, 9.31, 36.88], [2.47, 2.38, 36.7], [3.3, 6.11, 36.7], [4.81, 3.97, 36.56], [0.96, 4.53, 36.56], [1.47, 10.47, 36.03], [-4.11, 3.96, 36.03], [-3.42, 5.73, 35.87], [0.78, 2.76, 35.87], [0.78, 8.7, 35.87], [4.99, 5.73, 35.87], [0.09, 6.93, 35.7], [-2.73, 7.5, 35.7], [5.16, 7.51, 35.17], [0.62, 1.0, 35.19], [-0.88, 3.15, 35.04], [6.69, 5.38, 35.07], [-4.93, 6.36, 34.85], [2.29, 8.08, 34.82], [-4.49, 8.7, 34.83], [1.82, 5.75, 34.78], [3.93, 8.72, 34.77], [-6.57, 5.73, 34.81], [3.98, 5.12, 34.36], [1.77, 3.37, 34.31], [-0.01, 9.04, 34.16], [-2.59, 5.37, 34.21], [-1.32, 1.29, 33.76], [-1.31, 7.21, 33.8], [-1.25, 10.22, 33.79], [-1.32, 4.26, 33.74], [-2.56, 9.1, 33.46], [-0.06, 5.39, 33.22], [-6.66, 5.1, 33.18], [-4.42, 3.37, 33.1], [1.82, 8.73, 32.57], [-4.51, 5.73, 32.63], [1.82, 2.75, 32.65], [3.93, 5.71, 32.71], [2.28, 6.3, 32.56], [-4.9, 8.14, 32.57], [-1.75, 3.15, 32.46], [7.52, 5.38, 32.49], [0.56, 1.59, 32.31], [5.16, 6.89, 32.35], [-2.66, 6.98, 31.89], [0.12, 7.5, 31.56], [0.77, 5.77, 31.49], [-3.42, 2.74, 31.57], [-7.58, 5.75, 31.59], [-3.24, 8.74, 31.84], [4.29, 4.43, 31.54], [1.44, 3.94, 31.38], [0.85, 9.96, 30.93], [-3.45, 4.57, 30.9], [3.32, 8.33, 30.74], [-5.9, 6.08, 30.92], [-0.72, 5.21, 30.37], [-1.99, 9.34, 30.64], [-0.49, 2.73, 30.54], [6.15, 5.75, 30.62], [-0.35, 8.8, 30.42], [-2.33, 5.89, 30.52], [-0.22, 0.46, 30.1], [-2.46, 2.03, 30.18], [1.88, 6.03, 29.75], [2.96, 4.06, 29.81], [3.31, 7.12, 29.48], [4.38, 5.67, 29.18]], "relaxed_positions_A": [[-4.2, 6.17, 6.71], [-4.21, 8.83, 6.78], [-2.1, 8.96, 8.63], [-2.1, 5.98, 8.56], [-4.2, 6.03, 10.93], [-4.2, 8.81, 10.96], [-2.1, 8.92, 12.95], [-2.1, 5.94, 12.95], [-4.2, 5.94, 15.05], [4.2, 2.97, 15.05], [-2.1, 8.92, 17.16], [-2.1, 5.94, 17.16], [-4.2, 5.94, 19.26], [4.2, 2.97, 19.26], [-2.1, 8.92, 21.36], [-2.1, 5.94, 21.36], [-4.14, 5.98, 23.54], [4.2, 3.01, 23.39], [-2.4, 8.31, 26.83], [-2.03, 5.98, 25.6], [-5.26, 4.64, 29.42], [-3.52, 7.07, 28.91], [0.0, 0.22, 6.71], [-0.0, 2.88, 6.78], [2.1, 3.02, 8.63], [-6.3, 5.98, 8.56], [-0.0, 0.08, 10.93], [0.0, 2.87, 10.96], [2.1, 2.97, 12.95], [-6.3, 5.94, 12.95], [0.0, 0.0, 15.05], [0.0, 2.97, 15.05], [2.1, 2.97, 17.16], [-6.3, 5.94, 17.16], [0.0, 0.0, 19.26], [0.0, 2.97, 19.26], [2.1, 2.97, 21.36], [-6.3, 5.94, 21.36], [0.09, 11.8, 23.58], [-0.04, 2.97, 23.61], [2.13, 2.9, 25.33], [-6.18, 6.05, 25.4], [-7.81, 6.09, 27.96], [1.04, 2.93, 28.15], [0.0, 6.17, 6.71], [-0.0, 8.83, 6.78], [2.1, 8.96, 8.63], [2.1, 5.98, 8.56], [-0.0, 6.03, 10.93], [0.0, 8.81, 10.96], [2.1, 8.92, 12.95], [2.1, 5.94, 12.95], [0.0, 5.94, 15.05], [0.0, 8.92, 15.05], [2.1, 8.92, 17.16], [2.1, 5.94, 17.16], [0.0, 5.94, 19.26], [0.0, 8.92, 19.26], [2.1, 8.92, 21.36], [2.1, 5.94, 21.36], [-0.12, 6.06, 23.54], [0.02, 8.92, 23.36], [1.99, 8.84, 25.58], [1.85, 6.01, 25.51], [0.13, 5.77, 27.96], [0.01, 8.61, 28.14], [4.2, 6.17, 6.71], [4.2, 8.83, 6.78], [-2.1, 3.02, 8.63], [6.31, 5.98, 8.56], [4.2, 6.03, 10.93], [4.21, 8.81, 10.96], [-2.1, 2.97, 12.95], [6.3, 5.94, 12.95], [4.2, 5.94, 15.05], [-4.2, 2.97, 15.05], [-2.1, 2.97, 17.16], [6.3, 5.94, 17.16], [4.2, 5.94, 19.26], [-4.2, 2.97, 19.26], [-2.1, 2.97, 21.36], [6.3, 5.94, 21.36], [4.13, 5.89, 23.24], [4.27, 8.87, 23.72], [-2.11, 3.0, 25.68], [6.95, 6.18, 26.12], [4.43, 5.58, 26.8], [3.92, 8.11, 27.49], [-0.24, 9.22, 50.89], [-1.58, 1.28, 50.54], [-1.5, 10.03, 50.14], [5.41, 4.8, 50.8], [-6.62, 5.22, 50.12], [-4.47, 3.5, 50.19], [1.71, 8.9, 50.01], [-4.59, 5.65, 49.71], [1.98, 2.67, 49.5], [4.06, 5.49, 49.81], [2.37, 5.94, 49.9], [-4.83, 8.18, 49.82], [-1.79, 2.98, 49.43], [7.47, 5.6, 49.37], [0.59, 1.67, 49.56], [5.0, 6.95, 49.35], [-2.88, 6.92, 48.82], [0.45, 7.43, 48.8], [1.08, 5.79, 48.59], [-3.56, 2.82, 48.75], [-7.6, 5.77, 48.7], [-3.54, 8.58, 48.56], [4.3, 4.46, 48.35], [1.49, 3.94, 48.44], [0.94, 9.96, 47.98], [-3.63, 4.54, 47.93], [3.28, 8.34, 47.81], [-5.95, 6.23, 47.84], [-0.67, 5.18, 47.72], [-1.81, 9.28, 48.32], [-0.38, 2.83, 47.68], [5.98, 5.86, 47.54], [-0.19, 8.63, 47.75], [-2.36, 5.74, 47.65], [-0.19, 0.48, 47.11], [-2.48, 2.14, 47.09], [-4.18, 8.32, 46.87], [1.68, 6.05, 46.88], [-5.55, 4.24, 46.58], [2.92, 4.25, 46.44], [-5.52, 7.23, 46.47], [2.93, 7.24, 46.52], [1.63, 2.42, 46.06], [4.19, 6.11, 46.04], [-2.41, 6.32, 45.94], [-0.27, 8.16, 46.03], [-2.35, 8.65, 45.42], [-0.26, 5.72, 45.5], [-2.37, 2.77, 45.46], [-0.25, 11.69, 45.5], [6.51, 5.06, 45.47], [-0.72, 3.39, 45.43], [2.47, 8.33, 45.23], [-5.11, 6.1, 45.23], [-3.6, 3.96, 45.09], [0.96, 10.47, 45.09], [1.47, 4.53, 44.56], [4.3, 3.96, 44.56], [4.99, 5.73, 44.39], [0.78, 8.7, 44.39], [0.78, 2.76, 44.39], [-3.42, 5.73, 44.39], [0.09, 0.99, 44.23], [5.68, 7.5, 44.23], [-3.24, 7.5, 43.7], [0.6, 6.94, 43.7], [-0.9, 9.08, 43.56], [-1.73, 5.36, 43.56], [3.47, 6.34, 43.38], [2.29, 2.15, 43.38], [3.94, 8.7, 43.33], [-6.58, 5.73, 43.33], [-4.47, 8.7, 43.32], [1.83, 5.73, 43.32], [-4.41, 5.13, 42.86], [1.78, 9.3, 42.86], [-0.04, 3.12, 42.7], [5.8, 5.37, 42.7], [-1.32, 7.22, 42.26], [-1.32, 1.27, 42.26], [-1.32, 4.25, 42.26], [-1.32, 10.19, 42.26], [-2.6, 3.12, 41.83], [-0.04, 11.31, 41.83], [1.78, 5.13, 41.66], [3.99, 3.36, 41.66], [1.83, 2.75, 41.2], [3.94, 5.73, 41.2], [1.83, 8.7, 41.2], [-4.47, 5.73, 41.2], [-6.12, 6.34, 41.14], [3.48, 8.09, 41.14], [-1.74, 9.07, 40.97], [-0.91, 5.36, 40.96], [0.6, 7.5, 40.83], [-3.24, 6.93, 40.83], [5.68, 6.93, 40.3], [0.09, 1.55, 40.3], [-7.63, 5.73, 40.13], [-3.42, 8.7, 40.13], [0.78, 5.73, 40.13], [-3.42, 2.76, 40.13], [-4.12, 4.53, 39.96], [1.47, 9.9, 39.97], [0.96, 3.96, 39.44], [4.81, 4.53, 39.44], [3.3, 2.39, 39.3], [2.47, 6.1, 39.3], [-0.73, 11.07, 39.12], [-1.91, 3.36, 39.12], [-0.27, 8.7, 39.07], [-2.37, 5.73, 39.06], [-0.27, 2.75, 39.06], [6.03, 5.73, 39.06], [-0.21, 6.33, 38.6], [-2.43, 8.1, 38.6], [4.16, 8.34, 38.44], [-6.8, 6.09, 38.44], [2.88, 4.24, 38.0], [-5.52, 4.24, 38.0], [2.88, 7.21, 38.0], [-5.52, 7.22, 38.0], [1.6, 8.34, 37.57], [-4.24, 6.09, 37.57], [5.98, 6.33, 37.4], [-0.21, 2.16, 37.4], [-2.37, 2.76, 36.94], [-0.27, 11.67, 36.94], [-2.38, 8.7, 36.94], [-0.26, 5.73, 36.94], [-1.91, 5.12, 36.88], [-0.73, 9.31, 36.88], [2.47, 2.38, 36.7], [3.3, 6.1, 36.7], [4.81, 3.96, 36.57], [0.96, 4.52, 36.57], [1.47, 10.47, 36.04], [-4.11, 3.96, 36.04], [-3.42, 5.73, 35.87], [0.78, 2.76, 35.87], [0.78, 8.7, 35.87], [4.99, 5.73, 35.87], [0.09, 6.93, 35.7], [-2.73, 7.5, 35.71], [5.16, 7.51, 35.17], [0.62, 1.0, 35.18], [-0.89, 3.15, 35.04], [6.69, 5.38, 35.07], [-4.93, 6.36, 34.84], [2.29, 8.08, 34.82], [-4.49, 8.7, 34.83], [1.82, 5.75, 34.78], [3.93, 8.72, 34.77], [-6.57, 5.73, 34.81], [3.98, 5.12, 34.36], [1.77, 3.36, 34.31], [-0.01, 9.04, 34.16], [-2.58, 5.36, 34.21], [-1.32, 1.29, 33.75], [-1.31, 7.21, 33.8], [-1.25, 10.22, 33.79], [-1.32, 4.26, 33.74], [-2.56, 9.1, 33.45], [-0.06, 5.4, 33.21], [-6.66, 5.1, 33.18], [-4.42, 3.36, 33.1], [1.82, 8.73, 32.56], [-4.51, 5.73, 32.63], [1.81, 2.75, 32.65], [3.93, 5.71, 32.71], [2.28, 6.3, 32.55], [-4.9, 8.15, 32.56], [-1.75, 3.15, 32.46], [7.51, 5.38, 32.49], [0.56, 1.59, 32.3], [5.16, 6.89, 32.35], [-2.66, 6.97, 31.88], [0.12, 7.5, 31.55], [0.77, 5.77, 31.48], [-3.42, 2.74, 31.58], [-7.59, 5.76, 31.59], [-3.24, 8.74, 31.84], [4.29, 4.43, 31.54], [1.43, 3.95, 31.38], [0.85, 9.96, 30.92], [-3.46, 4.56, 30.9], [3.31, 8.33, 30.73], [-5.9, 6.08, 30.92], [-0.72, 5.2, 30.37], [-1.99, 9.34, 30.64], [-0.5, 2.73, 30.53], [6.15, 5.75, 30.61], [-0.35, 8.8, 30.42], [-2.33, 5.88, 30.52], [-0.22, 0.47, 30.09], [-2.46, 2.03, 30.18], [1.87, 6.03, 29.75], [2.96, 4.06, 29.8], [3.3, 7.12, 29.48], [4.36, 5.67, 29.18]], "largest_force_eV_per_A": 0.022}, "notes_on_the_results": {"warnings": ["Spin–orbit coupling may close or invert PbS's gap, so its edges may be out by a few tenths of an eV.", "Y₃Al₅O₁₂'s bare levels, and so the dipole, are those of its partly filled plane, and may be far from a real surface's. So may the line-up, where the crystals hardly bond.", "The joined cell has rearranged, moving an atom of Pb in PbS by 2.4 Å, and another search could end elsewhere.", "The crystals have begun to react or mix, and the values include that. These atoms have lost at least half of their shortest bonds to their own crystal, and are bonded to the other: 1 Pb of PbS (from S to O) and 1 S of PbS (from Pb to Al).", "Alone, the slab of Y₃Al₅O₁₂ has rearranged, moving an atom of O by 2.7 Å. Its bare levels are that slab's, and the work is measured against it.", "The joined cell is the search's own, and wasn't started again from the lower bare film, so it may not be the lowest. A lower one would have a higher work, and could have another line-up and dipole.", "The comparison with measurements had each search's own bare slabs and joined cell, so it doesn't test a work that is found this way.", "The comparison with measurements had no search of the whole zone, and took every spin–orbit shift from r²SCAN, so it doesn't test how the edges of PbS are found here."], "why_null": "Values of work_of_separation_J_per_m2 that aren't known to be sound are left out."}, "run_times": ["structure search with the learned potential PET-MAD and D3 (288 atoms): 1,058 s on 16 vCPUs (Intel Xeon).", "r²SCAN+rVV10 potentials and edges of a bulk crystal in our DFT code, 2 runs (2 to 80 atoms): 5 to 13 s each on 16 vCPUs (AMD EPYC).", "HSE06 band edges of a bulk crystal in our DFT code (2 atoms): 8 s on 16 vCPUs (AMD EPYC).", "HSE06 band edges of a bulk crystal in our DFT code (80 atoms): 28 s on 60 vCPUs (AMD EPYC).", "r²SCAN+rVV10 relaxation of a slab in our DFT code, 3 runs (88 to 288 atoms): 76 to 562 s each on 16 vCPUs (AMD EPYC).", "r²SCAN+rVV10 single point of a slab in our DFT code, 3 runs (88 to 288 atoms): 36 to 236 s each on 16 vCPUs (AMD EPYC, Intel Xeon).", "r²SCAN+rVV10 relaxation of the film that starts from the table's slab in our DFT code (200 atoms): 331 s on 16 vCPUs (Intel Xeon).", "r²SCAN+rVV10 single point of the film that starts from the table's slab in our DFT code (200 atoms): 92 s on 16 vCPUs (Intel Xeon).", "HSE06 band edges of PbS, at listed points and over the zone, in our DFT code (2 atoms): 9 s on 16 vCPUs (AMD EPYC).", "HSE06 band edges of PbS over the zone, without and with spin–orbit coupling, each started from r²SCAN, in our DFT code (2 atoms): 54 s on 16 vCPUs (Intel Xeon).", "HSE06 band edges of Y₃Al₅O₁₂, at listed points and over the zone, in our DFT code (80 atoms): 61 s on 16 vCPUs (AMD EPYC)."]}